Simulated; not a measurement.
{"formula": "LiBa2AlO4", "space_group": "P2_1/m", "property": "Bader charges", "method": {"name": "r²SCAN, with Bader's analysis of the density", "program": "our DFT code", "known_error": "In our tests on over 100 crystals, our DFT code's and VASP's mean charges of an element differed by 0.01 e in the median, and by about 0.3 e at most, in perchlorates, where our DFT code's match a calculation with all the electrons."}, "notes": ["A Bader charge is not an oxidation state: in a salt it's usually smaller, and in an alloy it also counts how the atoms share the space.", "Our own script averages the atoms' charges, and gives any maximum of the density on a bond between two like atoms of a non-metal or metalloid to those atoms.", "The remaining notes are on the crystal's structure and ground state.", "The gap in r²SCAN is typically 20 to 30% too narrow, by our tests."], "structure": {"cell": {"a": 6.193, "b": 5.782, "c": 7.284, "beta": 110.59}, "sites": [["Li", "2e", 0.152, 0.25, 0.3677], ["Ba", "2e", 0.6896, 0.25, 0.4133], ["Ba", "2e", 0.7691, 0.25, 0.9444], ["Al", "2e", 0.2066, 0.25, 0.7887], ["O", "2e", 0.3753, 0.25, 0.0416], ["O", "2e", 0.3752, 0.25, 0.6299], ["O", "4f", 0.0201, 0.0085, 0.732]], "relaxed_in": "r²SCAN", "starting_structure": "a guess, made by putting other elements into another crystal's structure, and relaxing or resizing it with learned potentials"}, "values": {"mean_charges_e": {"Li": 0.88, "Ba": 1.54, "Al": 2.53, "O": -1.62}, "mean_basin_volumes_Å3": {"Li": 3.2, "Ba": 23.7, "Al": 3.5, "O": 17.0}}, "ground_state": {"method": "r²SCAN", "program": "our DFT code", "energy_above_hull_meV_per_atom": 0, "magnetic_order": "none"}, "run_times": {"this_property": ["Our DFT code, r²SCAN single point with Bader charges (16 atoms, 160 k-points): 16 s on 16 vCPUs (Intel Xeon)."]}}